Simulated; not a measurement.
{"series": "Wet etching by ClO⁻, as an oxidant, with 3 further water molecules: Si–H on cages cut from silicon", "what_changes": "the site", "about": "These values are gathered from the members' own records, and the series may have further members that aren't given here. A pair of members is compared in the methods that have both. The methods disagree on it if two put it in opposite orders, each by more than any stated margin, and it's otherwise too close to tell if one is within that margin. Signs are counted likewise. A percentage is null where the mean size is within the margin. Agreement between methods doesn't show that they're right.", "quantities": [{"quantity": "the free-energy barrier at 25 °C, in kJ/mol, as the largest rise from the separate reactants, their complex or an intermediate", "methods_and_checks": ["Each cluster is a free molecule, whose name gives the bond that breaks after a dash, or as atoms 1 and 2 of its SMILES, and one step's rate isn't a film's etch rate. The functionals' values are def2-TZVPD single points by PySCF 2.15.1, in SMD water unless another continuum is named, on B3LYP-D4's structures, which a learned potential proposed, and with B3LYP-D4's vibrations. Any CCSD(T) is Psi4 1.11's DLPNO, with MP2's correction to the basis limit and ωB97M-V's solvation. The separate reactants are the cluster alone, and the etchant with its waters, each at 1 mol/L but for water, which is pure. Every method's barrier is along the path whose top is the lowest found by ωB97M-V, though it may start from a minimum beside that path, and every method's highest free energy is on that same path, which needn't be the lowest by the other methods. These calculations missed their check against measurements. ωB97M-V's barriers are 13 kJ/mol (17%) off on average for molecules in water, and order 49 of 53 clearly different pairs rightly, but its differences are about as far off as the measured ones are large. Against films' etch rates it's 27 kJ/mol (30%) off for Si, Ge and their compounds, and 44 (54%) too low for metals' oxides. It orders only 24 of 35 clear pairs of films rightly, and wrongly makes nitride faster than silica in dilute HF, and Ge slower than Si in H₂O₂.", "The products' complex is the lowest oxidised form that was found, which may lie further steps beyond the last saddle.", "The search sought only the transfer of the oxidant's O, and not of its Cl, which may be much faster."], "members": [{"member": "Si–H at a corner of a ten-atom cage cut from silicon and capped with H, as on a (111) face", "note": "Oxidation in several steps.", "ωB97M-V": 94.0, "PBE0-D3(BJ)": 76.4, "LC-ωPBE-D3(BJ)": 122.9, "ωB97M-V in C-PCM": 93.2}, {"member": "SiH–H on an edge of a ten-atom cage cut from silicon and capped with H, as on a (100) face", "note": "Oxidation in several steps.", "ωB97M-V": 94.5, "PBE0-D3(BJ)": 74.4, "r²SCAN-D4": 45.0, "LC-ωPBE-D3(BJ)": 123.7, "ωB97M-V in C-PCM": 88.8}, {"member": "Si(OH)–H on an edge of a ten-atom cage cut from silicon and capped with H, as on a (100) face", "note": "Oxidation in several steps.", "ωB97M-V": 65.4, "PBE0-D3(BJ)": 50.2, "r²SCAN-D4": 30.9, "LC-ωPBE-D3(BJ)": 91.9, "ωB97M-V in C-PCM": 66.5}, {"member": "Si–H on the dimer of a nine-atom cage cut from Si(100) and capped with H", "note": "Oxidation in several steps.", "ωB97M-V": 89.5, "PBE0-D3(BJ)": 70.2, "LC-ωPBE-D3(BJ)": 115.5, "ωB97M-V in C-PCM": 87.9}]}, {"quantity": "the path's highest free energy above the separate reactants at 25 °C, in kJ/mol", "methods_and_checks": ["Each cluster is a free molecule, whose name gives the bond that breaks after a dash, or as atoms 1 and 2 of its SMILES, and one step's rate isn't a film's etch rate. The functionals' values are def2-TZVPD single points by PySCF 2.15.1, in SMD water unless another continuum is named, on B3LYP-D4's structures, which a learned potential proposed, and with B3LYP-D4's vibrations. Any CCSD(T) is Psi4 1.11's DLPNO, with MP2's correction to the basis limit and ωB97M-V's solvation. The separate reactants are the cluster alone, and the etchant with its waters, each at 1 mol/L but for water, which is pure. Every method's barrier is along the path whose top is the lowest found by ωB97M-V, though it may start from a minimum beside that path, and every method's highest free energy is on that same path, which needn't be the lowest by the other methods. These calculations missed their check against measurements. ωB97M-V's barriers are 13 kJ/mol (17%) off on average for molecules in water, and order 49 of 53 clearly different pairs rightly, but its differences are about as far off as the measured ones are large. Against films' etch rates it's 27 kJ/mol (30%) off for Si, Ge and their compounds, and 44 (54%) too low for metals' oxides. It orders only 24 of 35 clear pairs of films rightly, and wrongly makes nitride faster than silica in dilute HF, and Ge slower than Si in H₂O₂.", "The products' complex is the lowest oxidised form that was found, which may lie further steps beyond the last saddle.", "The search sought only the transfer of the oxidant's O, and not of its Cl, which may be much faster."], "members": [{"member": "Si–H at a corner of a ten-atom cage cut from silicon and capped with H, as on a (111) face", "ωB97M-V": 94.0, "PBE0-D3(BJ)": 76.4, "LC-ωPBE-D3(BJ)": 122.9, "ωB97M-V in C-PCM": 93.2}, {"member": "SiH–H on an edge of a ten-atom cage cut from silicon and capped with H, as on a (100) face", "ωB97M-V": 94.5, "PBE0-D3(BJ)": 74.4, "r²SCAN-D4": 45.0, "LC-ωPBE-D3(BJ)": 123.7, "ωB97M-V in C-PCM": 88.8}, {"member": "Si(OH)–H on an edge of a ten-atom cage cut from silicon and capped with H, as on a (100) face", "ωB97M-V": 65.4, "PBE0-D3(BJ)": 50.2, "r²SCAN-D4": 30.9, "LC-ωPBE-D3(BJ)": 91.9, "ωB97M-V in C-PCM": 66.5}, {"member": "Si–H on the dimer of a nine-atom cage cut from Si(100) and capped with H", "ωB97M-V": 89.5, "PBE0-D3(BJ)": 70.2, "LC-ωPBE-D3(BJ)": 115.5, "ωB97M-V in C-PCM": 87.9}]}]}